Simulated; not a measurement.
{"material": "P2/c LuTaO₄(010) on P-3m1 SrZn₂As₂(0001)", "family": "junctions of semiconductors and insulators", "design": {"substrate": "SrZn2As2", "film": "LuTaO4", "fit": 1}, "method": "One abrupt interface between two stoichiometric slabs in vacuum, at 0 K, with the film strained to the substrate. Indices are on the axes of each space group's standard setting. Each crystal was relaxed beforehand in r²SCAN+rVV10 in VASP. The learned potential PET-MAD ranked its faces and endings, and with D3 chose the arrangement, and but for magnetic metals and some other magnets set the film's thinning and inner displacements and each slab's far face, which DFT holds as they are. r²SCAN+rVV10 in our DFT code (PAW, 480 eV, dipole correction) relaxed up to 6 Å on each side of the interface, and the same atoms of each slab alone, for up to three pairs of endings. The values are those of the pair with the highest work of separation less the cost of its two cuts, which is the potential's less what the bare slabs gain in DFT. Band edges are those of the unstrained bulk crystals in HSE06, plus any spin–orbit shift from r²SCAN in VASP, lined up by the atoms' potentials in each slab's middle, and followed to the interface along any field there.", "check_against_measurements": {"summary": "The valence offsets were compared with published measurements on 103 pairs, whatever face was measured, and the conduction offsets on 40, many of them derived from measured gaps. They were 0.91 and 0.93 eV off (root mean square). Half of the valence offsets were within 0.38 eV, but 19 missed by over 1 eV, and the worst by 3.9 eV. Sorted afterwards, those with a face that is said to be made neutral by a partly filled plane, or with a warning of a field, did no better than predicting no change, and those with a gap of over 6 eV were about 1.2 eV off. The work and the dipole are unchecked. About a fifth of the library was added after this comparison: most of its magnets, ordered alloys and semimetals, every crystal of over 24 atoms, and those with Pr, Nd or a noble gas.", "properties": {"valence offset": {"bar": "missed, with a mean error in a change of 0.92 eV, against a bar of 0.35 and 1.76 for predicting no change", "least_change_taken_as_resolved": "0.95 eV"}, "conduction offset": {"bar": "missed, with a mean error in a change of 0.70 eV, against a bar of 0.35 and 1.42 for predicting no change", "least_change_taken_as_resolved": "0.95 eV"}}}, "known_limit": "Where our DFT code holds a lanthanide's 4f shell in the core, it uses pslibrary's PAW files with an added f projector. That projector was set by agreement with VASP, so a repeat in VASP isn't wholly independent.", "warnings": ["The 4f electrons of Lu are held in the core, as for a trivalent atom, by pslibrary's PAW files with an added f projector that was set by agreement with VASP.", "Nothing tests how far the two crystals would react in time, or whether this interface could be grown. Other faces, endings or oxygen contents can give very different values."], "substrate": {"formula": "SrZn2As2", "space_group": "P-3m1", "lattice_lengths_A": [4.202, 4.202, 7.247], "face": "(0001)", "cells_in_the_ending": 1, "outer_planes_before_relaxing": "Zn, As at 0.7 Å, Sr at 2.7 Å", "on_the_relaxed_bare_face": "each element's outermost atom lies at a depth of 0.0 Å for Zn, 0.3 Å for As and 2.5 Å for Sr", "hse06_gap_eV": 1.09, "r2scan_rvv10_gap_without_spin_orbit_coupling_eV": 0.73, "spin_orbit_coupling_included": true, "bare_ionisation_energy_eV": 4.71, "bare_electron_affinity_eV": 3.62}, "film": {"formula": "LuTaO4", "space_group": "P2/c", "lattice_lengths_A": [5.021, 5.373, 5.188], "face": "(010)", "cells_in_the_ending": 1, "outer_planes_before_relaxing": "O₂, Lu at 0.8 Å, Ta at 1.2 Å, O₂ at 1.9 Å", "on_the_relaxed_bare_face": "each element's outermost atom lies at a depth of 0.0 Å for O, 0.9 Å for Lu and 1.1 Å for Ta", "note": "The lattice lengths are the unstrained crystal's, and the bare levels the strained film's.", "hse06_gap_eV": 5.71, "r2scan_rvv10_gap_without_spin_orbit_coupling_eV": 4.63, "spin_orbit_coupling_included": true, "bare_ionisation_energy_eV": 8.47, "bare_electron_affinity_eV": 2.77}, "fit": "3 cells of LuTaO₄(010) on 5 of SrZn₂As₂(0001), with [10-1] along [1-100], in 76.5 Å² and 244 atoms; the film is strained by +2.8% and −4.3% in the plane and +2.0% along its normal", "values": {"valence_offset_eV": -4.34, "conduction_offset_eV": 0.28, "work_of_separation_J_per_m2": 0.61, "shortest_distance_across_A": 2.12, "interface_dipole_eV": -0.58, "alignment": "straddling (type I), with the lower conduction edge in SrZn₂As₂ and the higher valence edge in SrZn₂As₂"}, "standard_errors": {}, "definitions": {"valence_offset_eV": "The film's valence edge less the substrate's.", "conduction_offset_eV": "The film's conduction edge less the substrate's.", "work_of_separation_J_per_m2": "The energy to part the interface into two relaxed slabs, with the film still strained.", "shortest_distance_across_A": "The shortest distance between an atom of the substrate and one of the film.", "interface_dipole_eV": "How far joining raises the film's levels against the substrate's, from where a common vacuum level puts them."}, "search": ["the learned potential PET-MAD, with D3's dispersion, relaxed 32 placings, and has a work of separation of 0.68 J/m² for this one", "SrZn₂As₂ ends, before relaxing and in one cell of its face, in Zn, As at 0.7 Å, Sr at 2.7 Å", "LuTaO₄ ends, before relaxing and in one cell of its face, in O₂, Lu at 0.8 Å, Ta at 1.2 Å, O₂ at 1.9 Å"], "other_endings": [], "bonding": "shortest distance across 2.12 Å (O–Zn, the film's atom first); contacts within 1.17 times their covalent radii and 0.7 Å of both atoms' shortest: O–Zn 3.9 per nm² at 2.12–2.18 Å, Lu–Zn 1.3 per nm² at 3.23 Å, Lu–As 2.6 per nm² at 3.28–3.43 Å", "structure": {"cell_A": [[0.0, 7.278, 0.0], [-10.506, -3.639, 0.0], [0.0, 0.0, 64.0]], "symbols": "Zn As Sr As Zn Zn As Sr As Zn Zn As Sr As Zn Zn As Sr As Zn Zn As Sr As Zn Zn As Sr As Zn Zn As Sr As Zn Zn As Sr As Zn Zn As Sr As Zn Zn As Sr As Zn Zn As Sr As Zn Zn As Sr As Zn Zn As Sr As Zn Zn As Sr As Zn Zn As Sr As Zn Zn As Sr As Zn Zn As Sr As Zn Zn As Sr As Zn Zn As Sr As Zn Zn As Sr As Zn O O Lu Ta O O O O Ta Lu O O O O Lu Ta O O O O Ta Lu O O O O Lu Ta O O O O Ta Lu O O O O Lu Ta O O O O Ta Lu O O O O Lu Ta O O O O Ta Lu O O O O Lu Ta O O O O Ta Lu O O O O Lu Ta O O O O Ta Lu O O O O Lu Ta O O O O Ta Lu O O O O Lu Ta O O O O Ta Lu O O O O Lu Ta O O O O Ta Lu O O O O Lu Ta O O O O Ta Lu O O O O Lu Ta O O O O Ta Lu O O", "substrate_atoms": 100, "positions_from_the_learned_potential_A": [[-6.3, 1.21, 6.99], [-8.41, 2.43, 7.34], [-8.4, 0.0, 9.44], [-6.3, 1.21, 11.41], [-8.4, 2.43, 12.13], [-6.3, 1.21, 14.0], [-8.4, 2.43, 14.72], [-8.4, 0.0, 16.69], [-6.3, 1.21, 18.66], [-8.4, 2.43, 19.38], [-6.3, 1.21, 21.25], [-8.4, 2.43, 21.97], [-8.4, 0.0, 23.94], [-6.3, 1.21, 25.91], [-8.4, 2.43, 26.63], [-6.3, 1.21, 28.5], [-8.42, 2.43, 29.19], [-8.45, 0.01, 31.15], [-6.32, 1.15, 33.02], [-8.22, 2.49, 33.75], [-2.1, 1.21, 6.99], [-4.21, 2.43, 7.34], [-4.2, 0.0, 9.44], [-2.1, 1.21, 11.41], [-4.2, 2.43, 12.13], [-2.1, 1.21, 14.0], [-4.2, 2.43, 14.72], [-4.2, 0.0, 16.69], [-2.1, 1.21, 18.66], [-4.2, 2.43, 19.38], [-2.1, 1.21, 21.25], [-4.2, 2.43, 21.97], [-4.2, 0.0, 23.94], [-2.1, 1.21, 25.91], [-4.2, 2.43, 26.63], [-2.1, 1.21, 28.5], [-4.18, 2.43, 29.2], [-4.16, 0.0, 31.19], [-2.19, 1.27, 33.37], [-4.4, 2.44, 33.77], [-4.2, 4.85, 6.99], [-6.31, -1.21, 7.34], [-6.3, 3.64, 9.44], [-4.2, 4.85, 11.41], [-6.3, -1.21, 12.13], [-4.2, 4.85, 14.0], [-6.3, -1.21, 14.72], [-6.3, 3.64, 16.69], [-4.2, 4.85, 18.66], [-6.3, -1.21, 19.38], [-4.2, 4.85, 21.25], [-6.3, -1.21, 21.97], [-6.3, 3.64, 23.94], [-4.2, 4.85, 25.91], [-6.3, -1.21, 26.63], [-4.2, 4.85, 28.5], [-6.3, -1.21, 29.19], [-6.31, 3.61, 31.13], [-4.21, 4.84, 33.17], [-6.33, -1.25, 33.41], [-8.41, -2.43, 6.99], [-0.0, 2.43, 7.34], [-10.51, -3.64, 9.44], [-8.4, -2.43, 11.41], [-10.51, -1.21, 12.13], [-8.4, -2.43, 14.0], [-10.51, -1.21, 14.72], [0.0, 0.0, 16.69], [-8.4, -2.43, 18.66], [-10.51, -1.21, 19.38], [-8.4, -2.43, 21.25], [-10.51, -1.21, 21.97], [0.0, 0.0, 23.94], [-8.4, -2.43, 25.91], [-10.51, -1.21, 26.63], [-8.4, -2.43, 28.5], [-0.02, 2.42, 29.21], [-0.04, 0.02, 31.26], [-8.43, -2.43, 33.07], [-0.03, 2.48, 33.82], [-0.0, 4.85, 6.99], [-2.1, 6.06, 7.34], [-2.1, 3.64, 9.44], [-0.0, 4.85, 11.41], [-2.1, 6.07, 12.13], [-0.0, 4.85, 14.0], [-2.1, 6.07, 14.72], [-2.1, 3.64, 16.69], [-0.0, 4.85, 18.66], [-2.1, 6.07, 19.38], [-0.0, 4.85, 21.25], [-2.1, 6.07, 21.97], [-2.1, 3.64, 23.94], [-0.0, 4.85, 25.91], [-2.1, 6.07, 26.63], [-0.0, 4.85, 28.5], [-2.09, 6.06, 29.21], [-2.08, 3.66, 31.29], [-10.39, 1.28, 33.28], [-2.05, 6.09, 33.82], [-9.96, -3.01, 57.01], [-2.45, 0.72, 57.0], [-7.96, 4.3, 56.16], [-0.95, 0.66, 55.93], [-8.02, -1.13, 55.17], [-0.88, 2.46, 55.15], [-2.58, 0.63, 54.32], [-9.8, -2.94, 54.33], [-9.69, -1.16, 53.61], [-2.68, 2.48, 53.21], [-0.63, 2.81, 52.48], [-8.24, -1.49, 52.48], [-10.02, -3.3, 51.47], [-2.35, 0.99, 51.46], [-7.94, 4.3, 50.76], [-0.93, 0.66, 50.29], [-8.11, -1.16, 49.61], [-0.75, 2.49, 49.61], [-2.5, 0.67, 48.8], [-9.86, -2.98, 48.8], [-9.68, -1.16, 48.12], [-2.68, 2.48, 47.65], [-0.6, 2.81, 46.95], [-8.27, -1.48, 46.94], [-10.02, -3.3, 45.98], [-2.35, 0.99, 45.98], [-7.94, 4.3, 45.28], [-0.93, 0.66, 44.81], [-8.11, -1.16, 44.13], [-0.75, 2.49, 44.13], [-2.5, 0.67, 43.32], [-9.86, -2.98, 43.32], [-9.68, -1.16, 42.64], [-2.68, 2.48, 42.17], [-0.6, 2.81, 41.47], [-8.27, -1.48, 41.46], [-10.01, -3.34, 40.35], [-2.36, 1.0, 40.41], [-7.92, 4.3, 39.76], [-0.96, 0.65, 39.24], [-8.16, -1.14, 38.62], [-0.76, 2.46, 38.58], [-2.62, 0.73, 37.72], [-9.89, -3.04, 37.58], [-9.66, -1.16, 37.08], [-2.67, 2.44, 36.47], [-0.58, 2.67, 35.86], [-8.22, -1.14, 35.95], [-6.45, 0.63, 57.01], [-9.45, 0.72, 57.0], [-4.45, 0.66, 56.16], [-7.95, 0.66, 55.93], [-4.51, 2.51, 55.17], [-7.88, 2.46, 55.15], [-9.58, 0.63, 54.32], [-6.3, 0.7, 54.33], [-6.19, 2.48, 53.61], [-9.68, 2.48, 53.21], [-7.63, 2.81, 52.48], [-4.74, 2.15, 52.48], [-6.52, 0.34, 51.47], [-9.35, 0.99, 51.46], [-4.43, 0.66, 50.76], [-7.93, 0.66, 50.29], [-4.61, 2.48, 49.61], [-7.75, 2.49, 49.61], [-9.51, 0.67, 48.8], [-6.36, 0.66, 48.8], [-6.18, 2.48, 48.12], [-9.69, 2.48, 47.65], [-7.6, 2.81, 46.95], [-4.76, 2.16, 46.94], [-6.52, 0.34, 45.98], [-9.35, 0.99, 45.98], [-4.43, 0.66, 45.28], [-7.93, 0.66, 44.81], [-4.61, 2.48, 44.13], [-7.75, 2.49, 44.13], [-9.51, 0.67, 43.32], [-6.36, 0.66, 43.32], [-6.18, 2.48, 42.64], [-9.69, 2.48, 42.17], [-7.6, 2.81, 41.47], [-4.76, 2.16, 41.46], [-6.5, 0.32, 40.4], [-9.37, 1.02, 40.44], [-4.43, 0.67, 39.76], [-7.95, 0.68, 39.29], [-4.74, 2.47, 38.6], [-7.75, 2.48, 38.62], [-9.61, 0.71, 37.74], [-6.4, 0.67, 37.68], [-6.28, 2.49, 37.02], [-9.88, 2.4, 36.51], [-7.78, 2.57, 35.88], [-4.79, 2.44, 35.87], [-2.95, 4.27, 57.01], [-5.95, 4.36, 57.0], [-0.95, 4.3, 56.16], [-4.45, 4.3, 55.93], [-1.01, 6.14, 55.17], [-4.38, -1.18, 55.15], [-6.08, 4.26, 54.32], [-2.8, 4.34, 54.33], [-2.69, 6.12, 53.61], [-6.18, -1.16, 53.21], [-4.13, -0.83, 52.48], [-1.23, 5.79, 52.48], [-3.01, 3.98, 51.47], [-5.85, 4.63, 51.46], [-0.93, 4.3, 50.76], [-4.43, 4.3, 50.29], [-1.1, 6.12, 49.61], [-4.25, -1.15, 49.61], [-6.0, 4.31, 48.8], [-2.85, 4.3, 48.8], [-2.68, 6.12, 48.12], [-6.18, -1.16, 47.65], [-4.1, -0.83, 46.95], [-1.26, 5.8, 46.94], [-3.01, 3.98, 45.98], [-5.85, 4.63, 45.98], [-0.93, 4.3, 45.28], [-4.43, 4.3, 44.81], [-1.1, 6.12, 44.13], [-4.25, -1.15, 44.13], [-6.0, 4.31, 43.32], [-2.85, 4.3, 43.32], [-2.68, 6.12, 42.64], [-6.18, -1.16, 42.17], [-4.1, -0.83, 41.47], [-1.26, 5.8, 41.46], [-2.99, 3.93, 40.35], [-5.86, 4.64, 40.42], [-0.9, 4.3, 39.74], [-4.45, 4.25, 39.26], [-1.2, 6.11, 38.55], [-4.32, -1.18, 38.62], [-6.14, 4.31, 37.7], [-2.97, 4.25, 37.56], [-2.85, 6.15, 37.07], [-6.23, -1.14, 36.68], [-4.27, -0.84, 35.95], [-1.44, 6.07, 35.83]], "relaxed_positions_A": [[-6.3, 1.21, 6.99], [-8.41, 2.43, 7.34], [-8.4, 0.0, 9.44], [-6.3, 1.21, 11.41], [-8.4, 2.43, 12.13], [-6.3, 1.21, 14.0], [-8.4, 2.43, 14.72], [-8.4, 0.0, 16.69], [-6.3, 1.21, 18.66], [-8.4, 2.43, 19.38], [-6.3, 1.21, 21.25], [-8.4, 2.43, 21.97], [-8.4, 0.0, 23.94], [-6.3, 1.21, 25.91], [-8.4, 2.43, 26.63], [-6.3, 1.21, 28.5], [-8.42, 2.43, 29.2], [-8.44, -0.0, 31.13], [-6.32, 1.11, 33.09], [-8.23, 2.45, 33.72], [-2.1, 1.21, 6.99], [-4.21, 2.43, 7.34], [-4.2, 0.0, 9.44], [-2.1, 1.21, 11.41], [-4.2, 2.43, 12.13], [-2.1, 1.21, 14.0], [-4.2, 2.43, 14.72], [-4.2, 0.0, 16.69], [-2.1, 1.21, 18.66], [-4.2, 2.43, 19.38], [-2.1, 1.21, 21.25], [-4.2, 2.43, 21.97], [-4.2, 0.0, 23.94], [-2.1, 1.21, 25.91], [-4.2, 2.43, 26.63], [-2.1, 1.21, 28.5], [-4.19, 2.42, 29.21], [-4.16, -0.01, 31.17], [-2.19, 1.26, 33.41], [-4.39, 2.4, 33.74], [-4.2, 4.85, 6.99], [-6.31, -1.21, 7.34], [-6.3, 3.64, 9.44], [-4.2, 4.85, 11.41], [-6.3, -1.21, 12.13], [-4.2, 4.85, 14.0], [-6.3, -1.21, 14.72], [-6.3, 3.64, 16.69], [-4.2, 4.85, 18.66], [-6.3, -1.21, 19.38], [-4.2, 4.85, 21.25], [-6.3, -1.21, 21.97], [-6.3, 3.64, 23.94], [-4.2, 4.85, 25.91], [-6.3, -1.21, 26.63], [-4.2, 4.85, 28.5], [-6.3, -1.22, 29.21], [-6.31, 3.59, 31.12], [-4.2, 4.82, 33.24], [-6.33, -1.29, 33.41], [-8.41, -2.43, 6.99], [-0.0, 2.43, 7.34], [-10.51, -3.64, 9.44], [-8.4, -2.43, 11.41], [-10.51, -1.21, 12.13], [-8.4, -2.43, 14.0], [-10.51, -1.21, 14.72], [0.0, 0.0, 16.69], [-8.4, -2.43, 18.66], [-10.51, -1.21, 19.38], [-8.4, -2.43, 21.25], [-10.51, -1.21, 21.97], [0.0, 0.0, 23.94], [-8.4, -2.43, 25.91], [-10.51, -1.21, 26.63], [-8.4, -2.43, 28.5], [-0.02, 2.42, 29.22], [-0.02, 0.01, 31.22], [-8.45, -2.45, 33.14], [-0.03, 2.48, 33.81], [-0.0, 4.85, 6.99], [-2.1, 6.06, 7.34], [-2.1, 3.64, 9.44], [0.0, 4.85, 11.41], [-2.1, 6.07, 12.13], [0.0, 4.85, 14.0], [-2.1, 6.07, 14.72], [-2.1, 3.64, 16.69], [0.0, 4.85, 18.66], [-2.1, 6.07, 19.38], [0.0, 4.85, 21.25], [-2.1, 6.07, 21.97], [-2.1, 3.64, 23.94], [0.0, 4.85, 25.91], [-2.1, 6.07, 26.63], [0.0, 4.85, 28.5], [-2.09, 6.05, 29.23], [-2.09, 3.64, 31.25], [-10.39, 1.27, 33.3], [-2.04, 6.07, 33.81], [-9.93, -2.99, 56.96], [-2.42, 0.74, 56.96], [-7.93, 4.32, 56.11], [-0.92, 0.68, 55.88], [-7.99, -1.12, 55.12], [-0.85, 2.48, 55.1], [-2.56, 0.64, 54.28], [-9.78, -2.92, 54.28], [-9.66, -1.14, 53.57], [-2.65, 2.5, 53.17], [-0.6, 2.83, 52.43], [-8.21, -1.47, 52.43], [-9.99, -3.28, 51.42], [-2.33, 1.01, 51.41], [-7.91, 4.32, 50.71], [-0.9, 0.68, 50.24], [-8.08, -1.14, 49.56], [-0.72, 2.51, 49.56], [-2.48, 0.69, 48.75], [-9.83, -2.96, 48.75], [-9.66, -1.14, 48.07], [-2.66, 2.5, 47.6], [-0.57, 2.83, 46.9], [-8.24, -1.46, 46.89], [-9.99, -3.28, 45.94], [-2.33, 1.01, 45.93], [-7.91, 4.32, 45.23], [-0.9, 0.68, 44.76], [-8.08, -1.14, 44.08], [-0.72, 2.51, 44.08], [-2.48, 0.69, 43.27], [-9.83, -2.96, 43.27], [-9.66, -1.14, 42.59], [-2.66, 2.5, 42.12], [-0.57, 2.83, 41.42], [-8.24, -1.46, 41.41], [-9.97, -3.34, 40.34], [-2.35, 1.03, 40.4], [-7.89, 4.32, 39.73], [-0.94, 0.66, 39.23], [-8.18, -1.13, 38.64], [-0.72, 2.48, 38.62], [-2.6, 0.78, 37.71], [-9.91, -3.03, 37.56], [-9.68, -1.13, 37.08], [-2.69, 2.45, 36.43], [-0.6, 2.72, 35.88], [-8.23, -1.08, 35.97], [-6.43, 0.65, 56.96], [-9.43, 0.74, 56.96], [-4.43, 0.68, 56.11], [-7.93, 0.68, 55.88], [-4.49, 2.52, 55.12], [-7.86, 2.48, 55.1], [-9.56, 0.64, 54.28], [-6.27, 0.72, 54.28], [-6.16, 2.5, 53.57], [-9.66, 2.5, 53.17], [-7.61, 2.83, 52.43], [-4.71, 2.17, 52.43], [-6.49, 0.36, 51.42], [-9.33, 1.01, 51.41], [-4.41, 0.68, 50.71], [-7.91, 0.68, 50.24], [-4.58, 2.5, 49.56], [-7.73, 2.51, 49.56], [-9.48, 0.69, 48.75], [-6.33, 0.68, 48.75], [-6.16, 2.5, 48.07], [-9.66, 2.5, 47.6], [-7.58, 2.83, 46.9], [-4.74, 2.18, 46.89], [-6.49, 0.36, 45.94], [-9.33, 1.01, 45.93], [-4.41, 0.68, 45.23], [-7.91, 0.68, 44.76], [-4.58, 2.5, 44.08], [-7.73, 2.51, 44.08], [-9.48, 0.69, 43.27], [-6.33, 0.68, 43.27], [-6.16, 2.5, 42.59], [-9.66, 2.5, 42.12], [-7.58, 2.83, 41.42], [-4.74, 2.18, 41.41], [-6.46, 0.32, 40.39], [-9.36, 1.04, 40.44], [-4.4, 0.69, 39.72], [-7.92, 0.69, 39.27], [-4.77, 2.49, 38.61], [-7.73, 2.5, 38.63], [-9.63, 0.75, 37.76], [-6.4, 0.66, 37.68], [-6.28, 2.51, 37.02], [-9.88, 2.41, 36.5], [-7.79, 2.58, 35.9], [-4.79, 2.43, 35.88], [-2.93, 4.29, 56.96], [-5.93, 4.38, 56.96], [-0.93, 4.32, 56.11], [-4.42, 4.32, 55.88], [-0.99, 6.16, 55.12], [-4.35, -1.16, 55.1], [-6.06, 4.28, 54.28], [-2.77, 4.36, 54.28], [-2.66, 6.14, 53.57], [-6.15, -1.14, 53.17], [-4.1, -0.81, 52.43], [-1.21, 5.81, 52.43], [-2.99, 4.0, 51.42], [-5.83, 4.65, 51.41], [-0.91, 4.32, 50.71], [-4.41, 4.32, 50.24], [-1.08, 6.14, 49.56], [-4.23, -1.13, 49.56], [-5.98, 4.33, 48.75], [-2.83, 4.32, 48.75], [-2.65, 6.14, 48.07], [-6.16, -1.14, 47.6], [-4.08, -0.81, 46.9], [-1.24, 5.82, 46.89], [-2.99, 4.0, 45.94], [-5.83, 4.65, 45.93], [-0.91, 4.32, 45.23], [-4.41, 4.32, 44.76], [-1.08, 6.14, 44.08], [-4.23, -1.13, 44.08], [-5.98, 4.33, 43.27], [-2.83, 4.32, 43.27], [-2.65, 6.14, 42.59], [-6.16, -1.14, 42.12], [-4.08, -0.81, 41.42], [-1.24, 5.82, 41.41], [-2.94, 3.94, 40.33], [-5.85, 4.67, 40.4], [-0.86, 4.33, 39.7], [-4.43, 4.27, 39.23], [-1.22, 6.13, 38.56], [-4.28, -1.15, 38.63], [-6.13, 4.36, 37.67], [-2.99, 4.25, 37.54], [-2.84, 6.18, 37.07], [-6.23, -1.11, 36.63], [-4.26, -0.76, 35.97], [-1.42, 6.09, 35.85]], "largest_force_eV_per_A": 0.023}, "run_times": ["structure search with the learned potential PET-MAD and D3 (244 atoms): 431 s on 16 vCPUs (AMD EPYC).", "r²SCAN+rVV10 potentials and edges of a bulk crystal in our DFT code (5 atoms): 5 s on 16 vCPUs (AMD EPYC).", "HSE06 band edges of a bulk crystal in our DFT code (5 atoms): 7 s on 16 vCPUs (AMD EPYC).", "r²SCAN+rVV10 potentials and edges of a bulk crystal in our DFT code (12 atoms): 5 s on 16 vCPUs (AMD EPYC).", "HSE06 band edges of a bulk crystal in our DFT code (12 atoms): 39 s on 16 vCPUs (AMD EPYC).", "r²SCAN+rVV10 relaxation of a slab in our DFT code, 2 runs (144 to 244 atoms): 621 to 4,362 s each on 16 vCPUs (AMD EPYC, Intel Xeon).", "r²SCAN+rVV10 single point of a slab in our DFT code (244 atoms): 1,522 s on 60 vCPUs (Intel Xeon).", "r²SCAN+rVV10 relaxation of a slab in our DFT code (100 atoms): 40 s on 16 vCPUs (AMD EPYC).", "r²SCAN+rVV10 single point of a slab in our DFT code (100 atoms): 60 s on 16 vCPUs (Intel Xeon).", "r²SCAN+rVV10 single point of a slab in our DFT code (144 atoms): 348 s on 16 vCPUs (Intel Xeon)."]}